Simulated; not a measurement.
{"material": "Pnma LaGaO₃(110) on C2/c Nb₂O₅(100)", "family": "junctions of semiconductors and insulators", "design": {"substrate": "Nb2O5", "film": "LaGaO3", "fit": 1}, "method": "One abrupt interface between two stoichiometric slabs in vacuum, at 0 K, with the film strained to the substrate. Indices are on the axes of each space group's standard setting. Each crystal was relaxed beforehand in r²SCAN+rVV10 in VASP. The learned potential PET-MAD ranked its faces and endings, and with D3 chose the arrangement, and but for magnetic metals and some other magnets set the film's thinning and inner displacements and each slab's far face, which DFT holds as they are. r²SCAN+rVV10 in our DFT code (PAW, 480 eV, dipole correction) relaxed up to 6 Å on each side of the interface, and the same atoms of each slab alone, for up to three pairs of endings. The values are those of the pair with the highest work of separation less the cost of its two cuts, which is the potential's less what the bare slabs gain in DFT. Band edges are those of the unstrained bulk crystals in HSE06, plus any spin–orbit shift from r²SCAN in VASP, lined up by the atoms' potentials in each slab's middle, and followed to the interface along any field there.", "check_against_measurements": {"summary": "The valence offsets were compared with published measurements on 103 pairs, whatever face was measured, and the conduction offsets on 40, many of them derived from measured gaps. They were 0.91 and 0.93 eV off (root mean square). Half of the valence offsets were within 0.38 eV, but 19 missed by over 1 eV, and the worst by 3.9 eV. Sorted afterwards, those with a face that is said to be made neutral by a partly filled plane, or with a warning of a field, did no better than predicting no change, and those with a gap of over 6 eV were about 1.2 eV off. The work and the dipole are unchecked. About a fifth of the library was added after this comparison: most of its magnets, ordered alloys and semimetals, every crystal of over 24 atoms, and those with Pr, Nd or a noble gas.", "properties": {"valence offset": {"bar": "missed, with a mean error in a change of 0.92 eV, against a bar of 0.35 and 1.76 for predicting no change", "least_change_taken_as_resolved": "0.95 eV"}, "conduction offset": {"bar": "missed, with a mean error in a change of 0.70 eV, against a bar of 0.35 and 1.42 for predicting no change", "least_change_taken_as_resolved": "0.95 eV"}}}, "known_limit": "Our DFT code often warns that a k-mesh, which is shifted off Γ, lacks the crystal's symmetry. For 107 bulk crystals with that warning, the HSE06 gaps were within 0.1 eV of VASP's. Its effect on the slabs is untested.", "warnings": ["Nothing tests how far the two crystals would react in time, or whether this interface could be grown. Other faces, endings or oxygen contents can give very different values."], "caution": "Some of these results are doubtful; see the notes after them.", "substrate": {"formula": "Nb2O5", "space_group": "C2/c", "lattice_lengths_A": [12.77, 4.868, 5.545], "face": "(100)", "cells_in_the_ending": 1, "outer_planes_before_relaxing": "O₂, Nb₂ at 0.8 Å, O₂ at 1.2 Å, O₂ at 2.5 Å", "on_the_relaxed_bare_face": "each element's outermost atom lies at a depth of 0.0 Å for O and 0.8 Å for Nb", "hse06_gap_eV": 4.11, "r2scan_rvv10_gap_without_spin_orbit_coupling_eV": 3.09, "spin_orbit_coupling_included": true, "bare_ionisation_energy_eV": 8.82, "bare_electron_affinity_eV": 4.72}, "film": {"formula": "LaGaO3", "space_group": "Pnma", "lattice_lengths_A": [5.491, 7.771, 5.51], "face": "(110)", "cells_in_the_ending": 1, "outer_planes_before_relaxing": "LaO₂, O at 0.3 Å, Ga₂ at 1.2 Å, LaO₃ at 2.2 Å (the cut goes through a plane of La₂O₅, and leaves it partly filled, with LaO₂)", "on_the_relaxed_bare_face": "each element's outermost atom lies at a depth of 0.0 Å for O, 0.1 Å for La and 1.0 Å for Ga", "note": "The lattice lengths are the unstrained crystal's, and the bare levels the strained film's.", "hse06_gap_eV": 5.5, "r2scan_rvv10_gap_without_spin_orbit_coupling_eV": 4.46, "spin_orbit_coupling_included": true, "bare_ionisation_energy_eV": 7.04, "bare_electron_affinity_eV": 1.53}, "fit": "1 cell of LaGaO₃(110) on 2 of Nb₂O₅(100), with [001] along [001], in 54.0 Å² and 174 atoms; the film is strained by +2.3% and +0.6% in the plane and −0.9% along its normal", "values": {"valence_offset_eV": -0.33, "conduction_offset_eV": 1.07, "work_of_separation_J_per_m2": 1.61, "shortest_distance_across_A": 2.11, "interface_dipole_eV": -2.12, "alignment": "straddling (type I), with the lower conduction edge in Nb₂O₅ and the higher valence edge in Nb₂O₅"}, "standard_errors": {}, "definitions": {"valence_offset_eV": "The film's valence edge less the substrate's.", "conduction_offset_eV": "The film's conduction edge less the substrate's.", "work_of_separation_J_per_m2": "The energy to part the interface into two relaxed slabs, with the film still strained.", "shortest_distance_across_A": "The shortest distance between an atom of the substrate and one of the film.", "interface_dipole_eV": "How far joining raises the film's levels against the substrate's, from where a common vacuum level puts them."}, "search": ["the learned potential PET-MAD, with D3's dispersion, relaxed 48 placings of 3 pairs of endings, and has a work of separation of 1.58 J/m² for this one", "Nb₂O₅ ends, before relaxing and in one cell of its face, in O₂, Nb₂ at 0.8 Å, O₂ at 1.2 Å, O₂ at 2.5 Å", "LaGaO₃ ends, before relaxing and in one cell of its face, in LaO₂, O at 0.3 Å, Ga₂ at 1.2 Å, LaO₃ at 2.2 Å (the cut goes through a plane of La₂O₅, and leaves it partly filled, with LaO₂)"], "other_endings": ["in the same DFT with LaGaO₃ ending in LaO, O₂ at 0.3 Å, Ga₂ at 1.4 Å, LaO₃ at 2.4 Å (the cut goes through a plane of LaO₃, and leaves it partly filled, with LaO), which ranks 0.06 J/m² behind: valence offset −0.17 eV, conduction offset +1.23 eV, dipole −1.89 eV and work of separation 1.61 J/m², with a bare ionisation energy of 7.10 eV for LaGaO₃ and Ga–O nearest across (its joined cell's furthest atom, of O, moved 0.69 Å)", "in the same DFT with LaGaO₃ ending in LaO₂, O at 0.4 Å, Ga₂ at 1.2 Å, LaO₃ at 2.2 Å (the cut goes through a plane of La₂O₅, and leaves it partly filled, with LaO₂), which ranks 0.28 J/m² behind: valence offset −0.52 eV, conduction offset +0.88 eV, dipole −3.07 eV and work of separation 1.38 J/m², with a bare ionisation energy of 6.28 eV for LaGaO₃ and O–Nb nearest across (its joined cell's furthest atom, of O, moved 1.18 Å)"], "bonding": "shortest distance across 2.11 Å (O–Nb, the film's atom first); contacts within 1.17 times their covalent radii and 0.7 Å of both atoms' shortest: O–Nb 5.6 per nm² at 2.11–2.14 Å, La–O 7.4 per nm² at 2.39–2.64 Å", "structure": {"cell_A": [[0.0, 5.545, 0.0], [-9.736, 0.0, 0.0], [0.0, 0.0, 51.84]], "symbols": "O O Nb Nb O O O O O O Nb Nb O O O O Nb Nb O O O O O O Nb Nb O O O O Nb Nb O O O O O O Nb Nb O O O O Nb Nb O O O O O O Nb Nb O O O O Nb Nb O O O O O O Nb Nb O O O O Nb Nb O O O O O O Nb Nb O O O O La O Ga Ga O La O O O O La O Ga Ga O La O O O O La O Ga Ga O La O O O O La O Ga Ga O La O O O O La O Ga Ga O La O O O O La O Ga Ga O La O O O O La O Ga Ga O La O O O O La O Ga Ga O La O O O O La O Ga Ga O La O O", "substrate_atoms": 84, "positions_from_the_learned_potential_A": [[-4.73, 5.12, 6.66], [-0.14, 2.35, 6.65], [-3.79, 3.54, 7.45], [-1.09, 0.77, 7.46], [-2.54, 2.12, 7.44], [-2.33, 4.9, 7.44], [-0.51, 0.87, 9.25], [-4.36, 3.64, 9.25], [-2.15, 2.78, 10.58], [-2.72, 0.01, 10.58], [-1.18, 1.32, 10.98], [-3.68, 4.09, 10.98], [-0.35, 4.97, 11.79], [-4.52, 2.2, 11.79], [-2.08, 1.14, 12.88], [-2.79, 3.91, 12.88], [-1.26, 4.81, 13.7], [-3.61, 2.03, 13.7], [-0.28, 3.34, 14.08], [-4.59, 0.57, 14.08], [-2.92, 2.5, 15.42], [-1.95, 5.27, 15.42], [-4.59, 4.43, 16.76], [-0.28, 1.66, 16.76], [-3.61, 2.97, 17.14], [-1.26, 0.19, 17.14], [-2.79, 1.09, 17.96], [-2.08, 3.86, 17.96], [-4.52, 2.79, 19.04], [-0.36, 0.04, 19.06], [-3.66, 0.89, 19.82], [-1.16, 3.69, 19.91], [-2.7, 4.98, 20.29], [-2.12, 2.22, 20.24], [-0.47, 4.06, 21.68], [-4.28, 1.45, 21.52], [-1.93, 0.43, 23.12], [-2.47, 3.12, 23.47], [-1.02, 4.41, 23.48], [-3.69, 1.45, 23.32], [-0.04, 2.67, 24.54], [-4.39, 5.26, 23.65], [-9.59, 5.12, 6.66], [-5.01, 2.35, 6.65], [-8.66, 3.54, 7.45], [-5.95, 0.77, 7.46], [-7.41, 2.12, 7.44], [-7.2, 4.9, 7.44], [-5.38, 0.87, 9.25], [-9.22, 3.64, 9.25], [-7.02, 2.78, 10.58], [-7.58, 0.01, 10.58], [-6.05, 1.32, 10.98], [-8.55, 4.09, 10.98], [-5.22, 4.97, 11.79], [-9.38, 2.2, 11.79], [-6.95, 1.14, 12.88], [-7.65, 3.91, 12.88], [-6.13, 4.81, 13.7], [-8.48, 2.03, 13.7], [-5.14, 3.34, 14.08], [-9.46, 0.57, 14.08], [-7.79, 2.5, 15.42], [-6.82, 5.27, 15.42], [-9.46, 4.43, 16.76], [-5.14, 1.66, 16.76], [-8.48, 2.97, 17.14], [-6.13, 0.19, 17.14], [-7.65, 1.09, 17.96], [-6.95, 3.86, 17.96], [-9.38, 2.81, 19.05], [-5.22, 0.02, 19.05], [-8.56, 0.92, 19.85], [-6.05, 3.66, 19.83], [-7.63, 4.99, 20.24], [-7.04, 2.21, 20.27], [-5.48, 4.16, 21.54], [-9.28, 1.4, 21.63], [-7.0, 0.54, 23.11], [-7.55, 3.16, 23.33], [-6.18, 4.44, 23.3], [-8.7, 1.55, 23.38], [-5.04, 2.63, 23.9], [-9.21, 5.44, 24.18], [-5.69, 2.83, 44.96], [-3.78, 0.52, 45.19], [-3.61, 3.8, 45.07], [-1.44, 2.7, 45.03], [-0.44, 3.71, 43.93], [-5.13, 1.19, 44.12], [-9.02, 5.06, 43.5], [-6.88, 3.68, 43.1], [-3.96, 2.19, 42.95], [-2.02, 4.29, 43.0], [-6.73, 1.22, 42.99], [-4.8, 4.9, 42.99], [-1.87, 1.11, 43.05], [-9.41, 2.41, 42.79], [-8.45, 0.87, 42.05], [-3.59, 3.78, 41.88], [-7.53, 4.98, 41.07], [-5.31, 0.9, 40.92], [-2.39, 2.54, 40.83], [-0.38, 0.54, 40.93], [-5.19, 3.33, 40.77], [-3.16, 5.29, 40.72], [-0.23, 3.67, 40.67], [-7.79, 2.2, 40.6], [-6.82, 3.7, 39.72], [-1.96, 0.93, 39.72], [-5.84, 5.22, 38.89], [-3.66, 3.75, 38.71], [-0.8, 2.17, 38.65], [-8.46, 4.08, 38.64], [-3.53, 1.31, 38.55], [-1.47, 4.92, 38.58], [-8.38, 0.97, 38.51], [-6.16, 2.45, 38.35], [-5.2, 0.93, 37.5], [-0.33, 3.71, 37.5], [-4.25, 4.96, 36.65], [-2.03, 0.9, 36.48], [-8.93, 2.48, 36.41], [-6.88, 0.56, 36.44], [-1.95, 3.33, 36.36], [-9.6, 5.24, 36.35], [-6.75, 3.67, 36.29], [-4.57, 2.19, 36.11], [-3.58, 3.7, 35.27], [-8.45, 0.93, 35.27], [-2.59, 5.22, 34.44], [-0.42, 3.75, 34.26], [-7.3, 2.17, 34.2], [-5.21, 4.08, 34.19], [-0.28, 1.31, 34.1], [-7.97, 4.92, 34.14], [-5.14, 0.97, 34.07], [-2.92, 2.45, 33.9], [-1.96, 0.93, 33.05], [-6.83, 3.71, 33.05], [-1.0, 4.96, 32.2], [-8.52, 0.9, 32.04], [-5.69, 2.48, 31.97], [-3.64, 0.56, 31.99], [-8.44, 3.33, 31.91], [-6.36, 5.24, 31.9], [-3.51, 3.67, 31.85], [-1.32, 2.19, 31.66], [-0.36, 3.72, 30.77], [-5.19, 0.91, 30.81], [-9.13, 5.3, 30.01], [-6.96, 3.73, 29.9], [-4.03, 2.09, 29.73], [-2.06, 4.1, 29.87], [-6.79, 1.3, 29.59], [-4.81, 4.86, 29.71], [-1.84, 0.97, 29.62], [-9.38, 2.52, 29.35], [-8.5, 0.93, 28.51], [-3.53, 3.67, 28.67], [-7.55, 4.88, 27.81], [-5.36, 0.82, 27.58], [-2.27, 2.55, 27.55], [-0.42, 0.54, 27.52], [-5.16, 3.2, 27.53], [-3.21, 5.31, 27.65], [-0.16, 3.55, 26.98], [-7.74, 2.12, 27.0], [-6.79, 3.62, 26.65], [-2.02, 0.78, 26.5], [-6.11, 4.7, 25.41], [-3.71, 3.8, 25.5], [-3.42, 1.36, 25.46], [-1.58, 4.72, 25.51]], "relaxed_positions_A": [[-4.73, 5.12, 6.66], [-0.14, 2.35, 6.65], [-3.79, 3.54, 7.45], [-1.09, 0.77, 7.46], [-2.54, 2.12, 7.44], [-2.33, 4.9, 7.44], [-0.51, 0.87, 9.25], [-4.36, 3.64, 9.25], [-2.15, 2.78, 10.58], [-2.72, 0.01, 10.58], [-1.18, 1.32, 10.98], [-3.68, 4.09, 10.98], [-0.35, 4.97, 11.79], [-4.52, 2.2, 11.79], [-2.08, 1.14, 12.88], [-2.79, 3.91, 12.88], [-1.26, 4.81, 13.7], [-3.61, 2.03, 13.7], [-0.28, 3.34, 14.08], [-4.59, 0.57, 14.08], [-2.92, 2.5, 15.42], [-1.95, 5.27, 15.42], [-4.59, 4.43, 16.76], [-0.28, 1.66, 16.76], [-3.61, 2.97, 17.14], [-1.26, 0.19, 17.14], [-2.79, 1.09, 17.96], [-2.08, 3.86, 17.96], [-4.51, 2.79, 19.04], [-0.36, 0.04, 19.06], [-3.67, 0.9, 19.83], [-1.15, 3.7, 19.92], [-2.69, 4.99, 20.29], [-2.12, 2.22, 20.24], [-0.46, 4.05, 21.67], [-4.3, 1.45, 21.52], [-1.93, 0.44, 23.09], [-2.46, 3.12, 23.47], [-1.02, 4.43, 23.49], [-3.69, 1.46, 23.33], [-0.04, 2.67, 24.55], [-4.39, 5.27, 23.65], [-9.59, 5.12, 6.66], [-5.01, 2.35, 6.65], [-8.66, 3.54, 7.45], [-5.95, 0.77, 7.46], [-7.41, 2.12, 7.44], [-7.2, 4.9, 7.44], [-5.38, 0.87, 9.25], [-9.22, 3.64, 9.25], [-7.02, 2.78, 10.58], [-7.58, 0.01, 10.58], [-6.05, 1.32, 10.98], [-8.55, 4.09, 10.98], [-5.22, 4.97, 11.79], [-9.38, 2.2, 11.79], [-6.95, 1.14, 12.88], [-7.65, 3.91, 12.88], [-6.13, 4.81, 13.7], [-8.48, 2.03, 13.7], [-5.14, 3.34, 14.08], [-9.46, 0.57, 14.08], [-7.79, 2.5, 15.42], [-6.82, 5.27, 15.42], [-9.46, 4.43, 16.76], [-5.14, 1.66, 16.76], [-8.48, 2.97, 17.14], [-6.13, 0.19, 17.14], [-7.65, 1.09, 17.96], [-6.95, 3.86, 17.96], [-9.38, 2.81, 19.05], [-5.22, 0.02, 19.04], [-8.56, 0.93, 19.86], [-6.05, 3.67, 19.84], [-7.62, 5.0, 20.24], [-7.04, 2.21, 20.27], [-5.47, 4.17, 21.54], [-9.29, 1.4, 21.62], [-7.0, 0.56, 23.12], [-7.55, 3.17, 23.32], [-6.18, 4.46, 23.31], [-8.71, 1.57, 23.38], [-5.05, 2.66, 23.89], [-9.21, 5.45, 24.17], [-5.7, 2.83, 44.97], [-3.79, 0.52, 45.2], [-3.62, 3.8, 45.08], [-1.45, 2.7, 45.04], [-0.45, 3.71, 43.94], [-5.14, 1.2, 44.13], [-9.03, 5.06, 43.51], [-6.88, 3.68, 43.11], [-3.97, 2.2, 42.96], [-2.02, 4.3, 43.01], [-6.73, 1.22, 43.0], [-4.81, 4.9, 42.99], [-1.88, 1.11, 43.06], [-9.42, 2.41, 42.8], [-8.46, 0.88, 42.06], [-3.6, 3.78, 41.89], [-7.53, 4.98, 41.08], [-5.31, 0.9, 40.93], [-2.39, 2.54, 40.84], [-0.38, 0.54, 40.94], [-5.2, 3.34, 40.78], [-3.17, 5.29, 40.73], [-0.24, 3.68, 40.68], [-7.8, 2.2, 40.61], [-6.83, 3.71, 39.73], [-1.96, 0.94, 39.73], [-5.84, 5.23, 38.9], [-3.66, 3.75, 38.72], [-0.81, 2.17, 38.66], [-8.46, 4.08, 38.65], [-3.53, 1.31, 38.56], [-1.48, 4.93, 38.59], [-8.39, 0.97, 38.52], [-6.16, 2.45, 38.36], [-5.21, 0.94, 37.51], [-0.34, 3.71, 37.51], [-4.25, 4.97, 36.66], [-2.03, 0.9, 36.49], [-8.94, 2.49, 36.42], [-6.88, 0.56, 36.45], [-1.95, 3.33, 36.36], [-9.61, 5.25, 36.36], [-6.75, 3.67, 36.3], [-4.57, 2.19, 36.12], [-3.59, 3.71, 35.28], [-8.46, 0.94, 35.28], [-2.6, 5.23, 34.45], [-0.42, 3.75, 34.27], [-7.3, 2.17, 34.21], [-5.22, 4.08, 34.2], [-0.29, 1.31, 34.11], [-7.97, 4.93, 34.15], [-5.14, 0.97, 34.07], [-2.92, 2.45, 33.91], [-1.97, 0.94, 33.06], [-6.84, 3.71, 33.06], [-1.01, 4.97, 32.21], [-8.53, 0.9, 32.05], [-5.7, 2.49, 31.98], [-3.64, 0.56, 32.0], [-8.45, 3.33, 31.92], [-6.37, 5.25, 31.91], [-3.51, 3.67, 31.85], [-1.33, 2.19, 31.67], [-0.36, 3.72, 30.79], [-5.2, 0.92, 30.82], [-9.14, 5.29, 30.02], [-6.97, 3.73, 29.91], [-4.04, 2.1, 29.73], [-2.06, 4.1, 29.86], [-6.81, 1.31, 29.61], [-4.82, 4.87, 29.71], [-1.84, 0.97, 29.64], [-9.39, 2.52, 29.36], [-8.51, 0.94, 28.53], [-3.54, 3.68, 28.68], [-7.56, 4.9, 27.81], [-5.37, 0.83, 27.61], [-2.28, 2.55, 27.54], [-0.43, 0.54, 27.54], [-5.17, 3.21, 27.53], [-3.22, 5.31, 27.65], [-0.17, 3.57, 27.02], [-7.76, 2.14, 27.02], [-6.79, 3.63, 26.65], [-2.03, 0.79, 26.51], [-6.1, 4.7, 25.41], [-3.72, 3.8, 25.51], [-3.43, 1.36, 25.45], [-1.58, 4.75, 25.51]], "largest_force_eV_per_A": 0.052}, "notes_on_the_results": {"warnings": ["LaGaO₃'s bare levels, and so the dipole, are those of its partly filled plane, and may be far from a real surface's. So may the line-up, where the crystals hardly bond."]}, "run_times": ["structure search with the learned potential PET-MAD and D3 (174 atoms): 817 s on 16 vCPUs (AMD EPYC).", "r²SCAN+rVV10 potentials and edges of a bulk crystal in our DFT code, 2 runs (14 to 20 atoms): 6 to 8 s each on 16 vCPUs (AMD EPYC, Intel Xeon).", "HSE06 band edges of a bulk crystal in our DFT code (14 atoms): 19 s on 16 vCPUs (Intel Xeon).", "HSE06 band edges of a bulk crystal in our DFT code (20 atoms): 12 s on 60 vCPUs (AMD EPYC).", "r²SCAN+rVV10 relaxation of a slab in our DFT code, 7 runs (84 to 174 atoms): 84 to 970 s each on 16 vCPUs (Intel Xeon).", "r²SCAN+rVV10 single point of a slab in our DFT code, 7 runs (84 to 174 atoms): 50 to 235 s each on 16 vCPUs (Intel Xeon)."]}